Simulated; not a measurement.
{"subject": "Diffusion of the Si interstitial along the Σ5 (210)[001] symmetric tilt boundary of NiSi2 (fluorite)", "series": ["Interstitials diffusing along the Σ5 (210)[001] symmetric tilt boundary of NiSi2 (fluorite), in which the moving element changes", "Diffusion of the Si interstitial along grain boundaries of NiSi2 (fluorite), in which the boundary changes"], "method": "Plane-wave PAW r²SCAN, at a cutoff of 480 eV, with no spin–orbit coupling, zero-point energy, tunnelling or entropy. The periodic cell has 252 sites and one defect, 10.8 Å from its images. Its size is fixed, as are the atoms at its second boundary, 12.9 Å away. The perfect crystal's cell has 96 sites, and meshes that are about as dense. A learned potential proposed the defect's forms and the hops between them, some of several atoms at once, within about 4.5 Å of the boundary. An optimiser of ours then relaxed on r²SCAN's forces the forms that might be lowest, and the forms and saddles of the lowest routes, aiming at 0.03 eV/Å, on 3 k-points and with a Gaussian smearing of 0.25 eV. Those runs had no spin. Each relaxed hop was traced from end to end, in steps that move no atom by more than about 1 Å, so a short one may have no points but its ends and its top. No frequencies were calculated. Each energy is a single point on 19 k-points, with a search for lower electronic states, extrapolated from a smearing of 0.15 eV. There the program solves a few k-points and interpolates to the rest, and the search's trials take a coarser mesh. The other methods are such single points on r²SCAN's deciding structures, on 19 k-points, scaled to their own volume of NiSi2: PBEsol (360 eV, lengths × 1.0007) and RPBE (360 eV, lengths × 1.0174). Lengths, charges and moments are r²SCAN's. A route is a chain of hops that carries the defect on without end, at least partly along the named direction, and its migration barrier is its highest point over that defect's lowest form. Forms with Si on the other element's site, beside an extra atom of that, were sought too, and a barrier counts from one if it's lowest. Hops to them weren't sought systematically, though any that turned up count, and that atom wasn't followed away. The clean boundary has the crystal's composition, and a strongly bound defect may mean that a real one doesn't. Each migration barrier counts from the lowest state in its own cell, so where the boundary binds the mover it can have a higher one than the crystal and still carry more.", "known_errors": "In random cases without a gap, a second search, twice as hard and on another potential, changed the easiest direction's value by 0.03 eV on average (2% of the mean value), and by over 0.1 eV in 4 of 32, and the other direction's by 0.02 eV on average (1% of the mean value), and by over 0.1 eV in 3 of 32. In tests, mostly of metals' grain boundaries, a new search in a cell of about twice the area changed the easiest direction's value by 0.15 eV on average (8% of the mean value), and by over 0.1 eV in 7 of 12, and the other direction's by 0.13 eV on average (6% of the mean value), and by over 0.1 eV in 3 of 11. One ordered boundary or interface at 0 K isn't a real one, which is more disordered and has many routes. ", "lab_check": "Too few measurements could be compared to pass or fail our migration barriers in conducting compounds. The mean error of r²SCAN was 1.56 eV for 3 loosely measured activation energies of guests in films of TiN (205% of their size, with all of ours too high). Such measurements disagree widely, and a film may have open gaps between its grains.", "clean_boundary": {"method": "r²SCAN", "crystal": "fluorite", "sigma": 5, "disorientation_deg": 36.87, "energy_J_m2": 0.953, "excess_volume_A": 0.22, "roomiest_hole_radius_A": 2.45, "roomiest_hole_radius_in_the_bulk_A": 2.33, "repeat_in_coincidence_cells": 2, "found_by": "A search of 6,243 trials on interatomic potentials, ranked by the learned PET-MAD, varied the grains' slide, the boundary's number of atoms and its repeat, at the crystal's composition. r²SCAN relaxed the lowest candidates, and this is the lowest of those that ended soundly, or the simplest that ties with it. Another form lies within 3% of its energy.", "parted_faces": "That work of separation is to the faces that its cut leaves. "}, "doubts": ["Some of these results are doubtful; see the notes after them."], "in_the_perfect_crystal": [{"defect": "the Si interstitial", "searched": {"PET-MAD": {"starts": 88, "forms": 2, "paths": 111}, "r²SCAN": {"forms": 4, "paths": 1, "further_tops_looked_at": 5}}, "forms": [{"form": "A", "antisites": ["Si on Ni"], "atoms_between_sites": ["Ni"], "Si_atom_farthest_off_a_site": {"neighbours_A": {"Si": [2.44, 2.44, 2.44, 2.44, 2.44, 2.44, 2.44, 2.44]}, "next_atom_beyond_those_A": 3.85, "Voronoi_volume_A3": 12.6, "from_the_nearest_Si_site_A": 2.33, "Bader_charge_e": 0.23}, "host_atoms_well_off_their_sites": 2, "over_the_lowest_form_eV": {"r²SCAN": 0.0}}, {"form": "B", "antisites": ["Si on Ni"], "atoms_between_sites": ["Ni"], "Si_atom_farthest_off_a_site": {"neighbours_A": {"Si": [2.41, 2.41, 2.41, 2.41, 2.44, 2.44, 2.45, 2.45]}, "next_atom_beyond_those_A": 3.2, "Voronoi_volume_A3": 12.3, "from_the_nearest_Si_site_A": 2.24, "Bader_charge_e": 0.25}, "host_atoms_well_off_their_sites": 2, "over_the_lowest_form_eV": {"r²SCAN": 0.02}}, {"form": "C", "antisites": ["Si on Ni"], "atoms_between_sites": ["Ni"], "Si_atom_farthest_off_a_site": {"neighbours_A": {"Ni": [2.08], "Si": [2.34, 2.34, 2.34, 2.34]}, "next_atom_beyond_those_A": 2.89, "Voronoi_volume_A3": 13.5, "from_the_nearest_Si_site_A": 2.09, "Bader_charge_e": 0.89}, "host_atoms_well_off_their_sites": 2, "over_the_lowest_form_eV": {"r²SCAN": 0.29}}, {"form": "D", "atoms_between_sites": ["Si"], "Si_atom_farthest_off_a_site": {"neighbours_A": {"Si": [2.24, 2.41, 2.42, 2.42, 2.58, 2.58, 2.59, 2.7], "Ni": [2.46, 2.46, 2.46]}, "next_atom_beyond_those_A": 3.11, "Voronoi_volume_A3": 11.0, "from_the_nearest_Si_site_A": 1.86, "Bader_charge_e": 0.27}, "host_atoms_well_off_their_sites": 1, "over_the_lowest_form_eV": {"r²SCAN": 0.61}}], "main_hops": [{"hop": 1, "between_forms": ["D", "D"], "atoms_that_move_A": [["Si", 2.73], ["Si", 2.58]], "Si_at_the_top": {"neighbours_A": {"Si": [2.21, 2.32, 2.32, 2.48], "Ni": [2.27, 2.43, 2.43]}, "next_atom_beyond_those_A": 2.85, "Voronoi_volume_A3": 12.5}, "top_over_its_two_ends_eV": {"r²SCAN": [0.53, 0.53]}, "top_over_the_lowest_form_eV": {"r²SCAN": 1.14}}], "lowest_route_in_any_direction": {"hops_in_a_repeat": 1, "repeat_A": 3.8, "highest_hop": 1, "migration_barrier_eV": {"r²SCAN": 1.14, "PBEsol": 0.95, "RPBE": 0.88}}}], "at_the_boundary": [{"defect": "the Si interstitial", "searched": {"PET-MAD": {"starts": 373, "forms": 60, "paths": 229}, "r²SCAN": {"forms": 10, "paths": 4, "further_tops_looked_at": 4}}, "forms": [{"form": "A", "atoms_between_sites": ["Si", "Si"], "Si_atom_farthest_off_a_site": {"height_A": 0.95, "neighbours_A": {"Ni": [2.27, 2.36, 2.63], "Si": [2.35, 2.47, 2.48, 2.65, 2.75, 2.84]}, "next_atom_beyond_those_A": 3.52, "Voronoi_volume_A3": 14.2, "from_the_nearest_Si_site_A": 1.64, "Bader_charge_e": 0.21}, "host_atoms_well_off_their_sites": 2, "over_the_lowest_form_eV": {"r²SCAN": 0.0}}, {"form": "B", "atoms_between_sites": ["Si", "Si", "Si", "Si"], "Si_atom_farthest_off_a_site": {"height_A": 0.99, "neighbours_A": {"Ni": [2.24, 2.46, 2.51], "Si": [2.38, 2.43, 2.75, 2.79, 2.85]}, "next_atom_beyond_those_A": 3.47, "Voronoi_volume_A3": 16.4, "from_the_nearest_Si_site_A": 1.7, "Bader_charge_e": 0.26}, "host_atoms_well_off_their_sites": 4, "over_the_lowest_form_eV": {"r²SCAN": 0.02}}, {"form": "C", "atoms_between_sites": ["Si", "Si", "Si", "Si"], "Si_atom_farthest_off_a_site": {"height_A": 0.93, "neighbours_A": {"Ni": [2.25, 2.37, 2.52], "Si": [2.32, 2.51, 2.52, 2.68, 2.77, 2.81]}, "next_atom_beyond_those_A": 3.56, "Voronoi_volume_A3": 14.2, "from_the_nearest_Si_site_A": 1.63, "Bader_charge_e": 0.22}, "host_atoms_well_off_their_sites": 4, "over_the_lowest_form_eV": {"r²SCAN": 0.03}}, {"form": "D", "atoms_between_sites": ["Ni", "Si", "Si", "Si"], "Si_atom_farthest_off_a_site": {"height_A": 0.94, "neighbours_A": {"Ni": [2.27, 2.36, 2.59], "Si": [2.34, 2.47, 2.48, 2.68, 2.76, 2.84]}, "next_atom_beyond_those_A": 3.58, "Voronoi_volume_A3": 14.2, "from_the_nearest_Si_site_A": 1.65, "Bader_charge_e": 0.21}, "host_atoms_well_off_their_sites": 4, "over_the_lowest_form_eV": {"r²SCAN": 0.05}}, {"form": "E", "atoms_between_sites": ["Si", "Si", "Si", "Si"], "Si_atom_farthest_off_a_site": {"height_A": 0.97, "neighbours_A": {"Ni": [2.3, 2.3, 2.46], "Si": [2.34, 2.51, 2.61, 2.7, 2.9]}, "next_atom_beyond_those_A": 3.39, "Voronoi_volume_A3": 15.2, "from_the_nearest_Si_site_A": 1.75, "Bader_charge_e": 0.28}, "host_atoms_well_off_their_sites": 4, "over_the_lowest_form_eV": {"r²SCAN": 0.14}}, {"form": "F", "atoms_between_sites": ["Si", "Si", "Si", "Si"], "Si_atom_farthest_off_a_site": {"height_A": 0.97, "neighbours_A": {"Ni": [2.29, 2.38, 2.57], "Si": [2.36, 2.41, 2.48, 2.73, 2.77, 2.9]}, "next_atom_beyond_those_A": 3.61, "Voronoi_volume_A3": 14.4, "from_the_nearest_Si_site_A": 1.73, "Bader_charge_e": 0.18}, "host_atoms_well_off_their_sites": 4, "over_the_lowest_form_eV": {"r²SCAN": 0.22}}, {"form": "G", "atoms_between_sites": ["Si", "Si", "Si", "Si"], "Si_atom_farthest_off_a_site": {"height_A": 0.95, "neighbours_A": {"Ni": [2.23, 2.39, 2.55], "Si": [2.35, 2.45, 2.56, 2.67, 2.76, 2.89]}, "next_atom_beyond_those_A": 3.53, "Voronoi_volume_A3": 14.4, "from_the_nearest_Si_site_A": 1.66, "Bader_charge_e": 0.25}, "host_atoms_well_off_their_sites": 4, "over_the_lowest_form_eV": {"r²SCAN": 0.24}}, {"form": "H", "atoms_between_sites": ["Si", "Si", "Si"], "Si_atom_farthest_off_a_site": {"height_A": 0.94, "neighbours_A": {"Ni": [2.29, 2.3, 2.63], "Si": [2.33, 2.45, 2.51, 2.68, 2.8, 2.8]}, "next_atom_beyond_those_A": 3.55, "Voronoi_volume_A3": 14.2, "from_the_nearest_Si_site_A": 1.63, "Bader_charge_e": 0.24}, "host_atoms_well_off_their_sites": 3, "over_the_lowest_form_eV": {"r²SCAN": 0.24}}, {"form": "I", "atoms_between_sites": ["Si", "Si", "Si", "Si", "Si"], "Si_atom_farthest_off_a_site": {"height_A": 0.96, "neighbours_A": {"Ni": [2.29, 2.31, 2.53], "Si": [2.33, 2.51, 2.65, 2.71, 2.75]}, "next_atom_beyond_those_A": 3.26, "Voronoi_volume_A3": 14.8, "from_the_nearest_Si_site_A": 1.69, "Bader_charge_e": 0.26}, "host_atoms_well_off_their_sites": 5, "over_the_lowest_form_eV": {"r²SCAN": 0.31}}], "main_hops": [{"hop": 1, "between_forms": ["B", "H"], "atoms_that_move_A": [["Si", 1.62]], "Si_at_the_top": {"height_A": 1.15, "neighbours_A": {"Ni": [2.28, 2.36], "Si": [2.43, 2.55, 2.75, 2.77]}, "next_atom_beyond_those_A": 3.2, "Voronoi_volume_A3": 17.0, "Bader_charge_e": 0.22}, "top_over_its_two_ends_eV": {"r²SCAN": [0.3, 0.08]}, "top_over_the_lowest_form_eV": {"r²SCAN": 0.32}}, {"hop": 2, "between_forms": ["H", "E"], "atoms_that_move_A": [["Si", 2.04]], "Si_at_the_top": {"height_A": 0.98, "neighbours_A": {"Ni": [2.3, 2.34], "Si": [2.44, 2.55, 2.59]}, "next_atom_beyond_those_A": 2.94, "Voronoi_volume_A3": 16.3, "Bader_charge_e": 0.28}, "top_over_its_two_ends_eV": {"r²SCAN": [0.28, 0.39]}, "top_over_the_lowest_form_eV": {"r²SCAN": 0.53}}, {"hop": 3, "between_forms": ["E", "I"], "atoms_that_move_A": [["Si", 1.6]], "Si_at_the_top": {"height_A": 0.23, "neighbours_A": {"Si": [2.28, 2.39], "Ni": [2.3]}, "next_atom_beyond_those_A": 2.75, "Voronoi_volume_A3": 16.9, "Bader_charge_e": 0.2}, "top_over_its_two_ends_eV": {"r²SCAN": [0.41, 0.25]}, "top_over_the_lowest_form_eV": {"r²SCAN": 0.55}}, {"hop": 4, "between_forms": ["B", "I"], "atoms_that_move_A": [["Si", 2.41], ["Si", 1.25]], "Si_at_the_top": {"height_A": 0.53, "neighbours_A": {"Ni": [2.31, 2.38], "Si": [2.43, 2.43]}, "next_atom_beyond_those_A": 2.83, "Voronoi_volume_A3": 16.6, "Bader_charge_e": 0.11}, "top_over_its_two_ends_eV": {"r²SCAN": [0.54, 0.26]}, "top_over_the_lowest_form_eV": {"r²SCAN": 0.56}}], "lowest_route_along_[001]": {"highest_hop": 4, "migration_barrier_eV": {"r²SCAN": 0.56, "PBEsol": 0.52, "RPBE": 0.49}}, "lowest_route_along_[1-20]": {"highest_hop": 4, "migration_barrier_eV": {"r²SCAN": 0.56, "PBEsol": 0.52, "RPBE": 0.49}}}], "result": {"in the perfect crystal": {"migration_barrier_eV": {"r²SCAN": 1.14, "PBEsol": 0.95, "RPBE": 0.88}}, "along [001]": {"migration_barrier_eV": {"r²SCAN": 0.56, "PBEsol": 0.52, "RPBE": 0.49}}, "along [1-20]": {"migration_barrier_eV": {"r²SCAN": 0.56, "PBEsol": 0.52, "RPBE": 0.49}}, "segregation_energy_eV_negative_if_bound": {"r²SCAN": -3.88, "PBEsol": -3.6, "RPBE": -3.37}, "easiest_top_over_the_lowest_state_in_the_perfect_crystal_eV": {"r²SCAN": -3.31, "PBEsol": -3.08, "RPBE": -2.88}, "easiest_direction_less_the_perfect_crystal_eV": {"r²SCAN": -0.57, "PBEsol": -0.43, "RPBE": -0.39}, "agreement": "The methods agree on the sign. In r²SCAN, PBEsol and RPBE the migration barrier is lower along the boundary. They span 0.18 eV, or 32% of the largest.", "with_the_segregation_energy_counted": {"about": "That difference plus the segregation energy is the change in the activation energy of the flux that this defect carries, while it's dilute and in equilibrium with the perfect crystal. A strongly bound one soon fills its sites, and then gains less. Another defect may carry more.", "easiest_direction_less_the_perfect_crystal_eV": {"r²SCAN": -4.45, "PBEsol": -4.03, "RPBE": -3.76}, "agreement": "The methods agree on the sign. In r²SCAN, PBEsol and RPBE that flux has a lower activation energy along the boundary. They span 0.69 eV, or 16% of the largest."}, "log10_rates": {"about": "The common logarithm of (kT/h) exp(−E/kT), per second, with that migration barrier as E. The prefactor is assumed, and entropies and correlation are left out, so it may be off by a few powers of ten. It's for a defect that is already there.", "at_100_C": {"easiest direction": {"r²SCAN": 5.3, "PBEsol": 5.9, "RPBE": 6.3, "spread": 1.0}, "perfect crystal": {"r²SCAN": -2.5, "PBEsol": 0.1, "RPBE": 1.0, "spread": 3.5}}, "at_400_C": {"easiest direction": {"r²SCAN": 9.0, "PBEsol": 9.3, "RPBE": 9.5, "spread": 0.5}, "perfect crystal": {"r²SCAN": 4.6, "PBEsol": 6.0, "RPBE": 6.6, "spread": 2.0}}}}, "structures": {"of": "the Si interstitial, at the boundary, relaxed in r²SCAN", "cell_A": [[10.7722, 0.0, 0.0], [5.3861, 12.0437, 0.0], [0.0, 0.0, 25.7388]], "boundary_at_z_A": 12.87, "symbols": "Ni Ni Ni Ni Ni Ni Ni Ni Ni Ni Ni Ni Ni Ni Si Si Si Si Si Si Si Si Si Si Si Si Si Si Si Si Si Si Si Si Si Si Si Si Si Si Si Si Ni Ni Ni Ni Ni Ni Ni Ni Ni Ni Ni Ni Ni Ni Ni Ni Ni Ni Ni Ni Ni Ni Ni Ni Ni Ni Ni Ni Ni Ni Ni Ni Ni Ni Ni Ni Ni Ni Ni Ni Ni Ni Ni Ni Ni Ni Ni Ni Ni Ni Ni Ni Ni Ni Ni Ni Ni Ni Ni Ni Ni Ni Ni Ni Ni Ni Ni Ni Ni Ni Si Si Si Si Si Si Si Si Si Si Si Si Si Si Si Si Si Si Si Si Si Si Si Si Si Si Si Si Si Si Si Si Si Si Si Si Si Si Si Si Si Si Si Si Si Si Si Si Si Si Si Si Si Si Si Si Si Si Si Si Si Si Si Si Si Si Si Si Si Si Si Si Si Si Si Si Si Si Si Si Si Si Si Si Si Si Si Si Si Si Si Si Si Si Si Si Si Si Si Si Si Si Si Si Si Si Si Si Si Si Si Si Si Si Si Si Si Si Si Si Si Si Si Si Si Si Si Si Si Si Si Si Si Si Si Si Si Si Si Si Si", "lowest_form_A": [[2.7, 5.97, 0.09], [7.93, 6.08, 0.41], [4.0, 7.81, 1.36], [-0.06, 3.63, 1.92], [2.58, 9.78, 1.99], [2.78, 9.78, 24.13], [-0.1, 3.77, 24.14], [10.78, 11.99, 0.09], [16.01, 12.1, 0.41], [12.08, 13.83, 1.36], [8.02, 9.65, 1.92], [10.65, 15.8, 1.99], [10.86, 15.8, 24.13], [7.97, 9.79, 24.14], [1.38, 4.05, 0.1], [4.01, 4.06, 0.12], [-1.51, 4.12, 0.16], [4.1, 9.95, 0.28], [1.2, 1.73, 1.26], [6.46, 7.84, 1.29], [1.62, 7.74, 1.3], [3.99, 5.5, 23.76], [6.82, 5.53, 23.78], [1.36, 5.6, 23.8], [-1.44, 5.64, 23.81], [6.92, 7.82, 24.72], [3.88, 7.79, 24.83], [2.76, 2.06, 25.24], [9.46, 10.07, 0.1], [12.09, 10.08, 0.12], [6.57, 10.14, 0.16], [12.18, 15.97, 0.28], [9.27, 7.75, 1.26], [14.54, 13.86, 1.29], [9.7, 13.76, 1.3], [12.07, 11.52, 23.76], [14.9, 11.56, 23.78], [9.44, 11.62, 23.8], [6.64, 11.66, 23.81], [15.0, 13.84, 24.72], [11.96, 13.81, 24.83], [10.84, 8.08, 25.24], [0.0, 7.23, 3.01], [5.46, 7.24, 3.22], [2.66, 4.87, 4.15], [5.41, 10.87, 4.19], [2.68, 8.4, 5.46], [0.06, 2.39, 5.48], [0.0, 6.0, 6.64], [5.4, 5.97, 6.68], [5.4, 9.6, 7.75], [2.7, 3.61, 7.77], [0.01, 1.12, 8.98], [2.71, 7.13, 9.06], [0.0, 4.79, 10.25], [5.42, 4.75, 10.28], [2.59, 2.26, 11.26], [5.36, 8.4, 11.32], [2.68, 5.97, 12.92], [-2.52, 5.95, 13.24], [1.39, 4.18, 14.26], [5.45, 8.39, 14.8], [2.83, 2.22, 14.86], [5.38, 4.8, 15.89], [-0.07, 4.79, 16.1], [2.73, 7.16, 17.03], [-0.02, 1.18, 17.11], [2.7, 3.63, 18.36], [5.33, 9.65, 18.39], [5.37, 6.04, 19.52], [0.0, 6.07, 19.55], [-0.02, 2.45, 20.64], [2.68, 8.43, 20.66], [5.38, 10.94, 21.91], [2.68, 4.9, 21.95], [5.38, 7.29, 23.11], [-0.04, 7.33, 23.14], [8.09, 13.25, 3.01], [13.54, 13.26, 3.21], [10.73, 10.89, 4.13], [13.48, 16.89, 4.19], [10.76, 14.44, 5.48], [8.14, 8.4, 5.51], [8.1, 12.02, 6.63], [13.46, 12.0, 6.64], [13.49, 15.62, 7.75], [10.8, 9.62, 7.75], [8.09, 7.13, 9.1], [10.78, 13.18, 9.08], [8.12, 10.74, 10.23], [13.48, 10.75, 10.22], [10.79, 8.39, 11.29], [13.57, 14.31, 11.26], [10.82, 12.06, 12.9], [5.49, 11.95, 13.51], [9.47, 10.25, 14.27], [13.52, 14.45, 14.8], [10.89, 8.25, 14.86], [13.43, 10.81, 15.89], [8.02, 10.8, 16.13], [10.81, 13.19, 17.03], [8.06, 7.18, 17.07], [10.78, 9.64, 18.38], [13.41, 15.67, 18.38], [13.45, 12.06, 19.51], [8.09, 12.09, 19.56], [8.05, 8.46, 20.64], [10.76, 14.46, 20.65], [13.46, 16.97, 21.91], [10.76, 10.92, 21.96], [13.46, 13.31, 23.11], [8.04, 13.35, 23.14], [3.98, 5.64, 2.29], [1.36, 5.44, 2.31], [-1.4, 5.47, 2.35], [6.72, 5.47, 2.42], [4.02, 9.01, 3.58], [1.34, 3.02, 3.64], [4.0, 3.04, 3.69], [-1.32, 3.02, 3.72], [1.32, 6.63, 4.82], [-1.32, 6.61, 4.83], [4.04, 6.6, 4.86], [6.77, 6.6, 4.9], [4.03, 4.23, 5.99], [4.05, 10.21, 5.97], [1.37, 4.23, 6.0], [-1.33, 4.2, 6.0], [6.76, 7.76, 7.27], [1.39, 1.77, 7.24], [4.04, 7.76, 7.24], [1.37, 7.77, 7.25], [-1.34, 5.38, 8.44], [1.34, 5.38, 8.44], [6.74, 5.34, 8.47], [4.08, 5.35, 8.49], [6.74, 8.95, 9.57], [1.34, 2.99, 9.55], [4.04, 8.94, 9.55], [1.37, 8.96, 9.54], [1.41, 6.54, 10.92], [-1.39, 6.57, 10.97], [4.01, 6.45, 10.96], [6.78, 6.47, 10.97], [-1.52, 4.23, 11.86], [1.46, 4.21, 11.98], [1.32, 10.24, 11.93], [3.92, 7.96, 13.07], [1.49, 7.99, 13.07], [6.9, 7.93, 13.03], [1.28, 2.05, 13.17], [4.12, 10.24, 14.27], [-1.06, 4.18, 14.16], [3.76, 4.27, 14.18], [1.41, 6.36, 15.17], [4.03, 6.56, 15.2], [6.8, 6.55, 15.23], [-1.34, 6.55, 15.29], [1.37, 3.01, 16.47], [4.05, 9.0, 16.56], [1.36, 8.98, 16.6], [6.72, 9.01, 16.63], [4.06, 5.4, 17.71], [6.7, 5.42, 17.72], [1.35, 5.43, 17.76], [-1.38, 5.43, 17.79], [1.37, 7.81, 18.88], [1.34, 1.83, 18.89], [4.01, 7.8, 18.89], [6.71, 7.82, 18.89], [-1.36, 4.28, 20.13], [4.01, 10.28, 20.15], [1.35, 4.26, 20.15], [4.02, 4.24, 20.17], [6.71, 6.68, 21.31], [4.04, 6.66, 21.32], [-1.34, 6.72, 21.34], [1.31, 6.69, 21.38], [-1.38, 3.1, 22.42], [4.05, 9.08, 22.43], [1.31, 3.08, 22.52], [4.04, 3.05, 22.52], [12.06, 11.66, 2.28], [9.44, 11.47, 2.3], [6.68, 11.5, 2.35], [14.8, 11.5, 2.42], [12.1, 15.04, 3.59], [9.41, 9.03, 3.65], [12.08, 9.05, 3.68], [6.76, 9.04, 3.73], [9.41, 12.66, 4.82], [6.77, 12.64, 4.83], [12.1, 12.64, 4.85], [14.85, 12.63, 4.88], [12.1, 10.24, 5.95], [12.13, 16.24, 5.98], [9.45, 10.25, 5.98], [6.75, 10.22, 6.0], [14.82, 13.8, 7.21], [9.44, 7.78, 7.28], [12.11, 13.82, 7.26], [9.44, 13.82, 7.28], [6.77, 11.38, 8.41], [9.44, 11.4, 8.42], [14.81, 11.37, 8.39], [12.13, 11.4, 8.42], [14.85, 15.02, 9.52], [9.44, 8.97, 9.56], [12.15, 15.03, 9.62], [9.42, 15.04, 9.65], [9.44, 12.58, 10.86], [6.68, 12.54, 10.83], [12.12, 12.58, 10.86], [14.88, 12.54, 10.8], [6.62, 10.32, 11.89], [9.52, 10.29, 12.0], [10.69, 15.99, 12.38], [12.1, 14.02, 12.99], [9.47, 13.98, 12.99], [14.98, 13.94, 13.05], [9.35, 8.11, 13.15], [12.28, 16.34, 14.13], [6.99, 10.21, 14.21], [11.84, 10.3, 14.29], [9.49, 12.39, 15.2], [12.11, 12.64, 15.21], [14.85, 12.6, 15.29], [6.76, 12.58, 15.36], [9.45, 9.02, 16.49], [12.13, 15.06, 16.53], [9.46, 15.03, 16.58], [14.79, 15.04, 16.62], [12.12, 11.42, 17.72], [14.78, 11.44, 17.72], [9.44, 11.45, 17.77], [6.7, 11.45, 17.8], [9.44, 13.84, 18.87], [9.41, 7.84, 18.88], [12.1, 13.83, 18.89], [14.79, 13.86, 18.9], [6.72, 10.3, 20.13], [12.09, 16.3, 20.15], [9.43, 10.28, 20.16], [12.1, 10.26, 20.18], [14.79, 12.7, 21.3], [12.11, 12.68, 21.31], [6.74, 12.74, 21.34], [9.39, 12.71, 21.38], [6.7, 9.12, 22.42], [12.13, 15.1, 22.43], [9.38, 9.1, 22.51], [12.12, 9.07, 22.52], [4.15, 10.34, 11.92]], "top_of_the_easiest_route_A": [[2.7, 5.97, 0.09], [7.93, 6.08, 0.41], [4.0, 7.81, 1.36], [-0.06, 3.63, 1.92], [2.58, 9.78, 1.99], [2.78, 9.78, 24.13], [-0.1, 3.77, 24.14], [10.78, 11.99, 0.09], [16.01, 12.1, 0.41], [12.08, 13.83, 1.36], [8.02, 9.65, 1.92], [10.65, 15.8, 1.99], [10.86, 15.8, 24.13], [7.97, 9.79, 24.14], [1.38, 4.05, 0.1], [4.01, 4.06, 0.12], [-1.51, 4.12, 0.16], [4.1, 9.95, 0.28], [1.2, 1.73, 1.26], [6.46, 7.84, 1.29], [1.62, 7.74, 1.3], [3.99, 5.5, 23.76], [6.82, 5.53, 23.78], [1.36, 5.6, 23.8], [-1.44, 5.64, 23.81], [6.92, 7.82, 24.72], [3.88, 7.79, 24.83], [2.76, 2.06, 25.24], [9.46, 10.07, 0.1], [12.09, 10.08, 0.12], [6.57, 10.14, 0.16], [12.18, 15.97, 0.28], [9.27, 7.75, 1.26], [14.54, 13.86, 1.29], [9.7, 13.76, 1.3], [12.07, 11.52, 23.76], [14.9, 11.56, 23.78], [9.44, 11.62, 23.8], [6.64, 11.66, 23.81], [15.0, 13.84, 24.72], [11.96, 13.81, 24.83], [10.84, 8.08, 25.24], [0.0, 7.23, 3.01], [5.46, 7.24, 3.21], [2.66, 4.87, 4.14], [5.4, 10.87, 4.18], [2.68, 8.41, 5.46], [0.06, 2.38, 5.5], [0.01, 5.98, 6.63], [5.4, 5.98, 6.64], [5.38, 9.62, 7.73], [2.7, 3.6, 7.76], [0.02, 1.12, 9.08], [2.7, 7.13, 9.03], [0.01, 4.78, 10.26], [5.38, 4.72, 10.22], [2.68, 2.33, 11.29], [5.31, 8.49, 11.3], [2.76, 5.9, 12.88], [-2.51, 5.89, 13.72], [1.37, 4.18, 14.26], [5.4, 8.41, 14.84], [2.82, 2.19, 14.86], [5.34, 4.77, 15.89], [-0.03, 4.74, 16.16], [2.72, 7.14, 17.05], [-0.02, 1.14, 17.08], [2.71, 3.6, 18.4], [5.32, 9.63, 18.39], [5.37, 6.02, 19.51], [0.0, 6.06, 19.57], [-0.03, 2.43, 20.64], [2.68, 8.43, 20.66], [5.38, 10.94, 21.91], [2.68, 4.89, 21.96], [5.38, 7.28, 23.11], [-0.04, 7.33, 23.14], [8.08, 13.25, 3.01], [13.54, 13.27, 3.21], [10.73, 10.9, 4.14], [13.48, 16.89, 4.19], [10.76, 14.44, 5.48], [8.14, 8.42, 5.47], [8.08, 12.01, 6.64], [13.48, 12.02, 6.64], [13.48, 15.63, 7.76], [10.81, 9.63, 7.75], [8.13, 7.21, 8.96], [10.77, 13.14, 9.05], [8.1, 10.77, 10.26], [13.48, 10.79, 10.23], [10.86, 8.37, 11.29], [13.48, 14.32, 11.3], [10.78, 11.95, 12.86], [5.47, 12.04, 13.32], [9.43, 10.15, 14.26], [13.51, 14.42, 14.82], [10.93, 8.21, 14.85], [13.43, 10.82, 15.87], [8.0, 10.78, 16.11], [10.8, 13.17, 17.03], [8.07, 7.19, 17.16], [10.78, 9.63, 18.36], [13.4, 15.66, 18.39], [13.45, 12.05, 19.51], [8.08, 12.08, 19.56], [8.05, 8.47, 20.67], [10.76, 14.44, 20.66], [13.46, 16.96, 21.91], [10.76, 10.91, 21.95], [13.46, 13.31, 23.11], [8.04, 13.35, 23.14], [3.98, 5.64, 2.28], [1.36, 5.44, 2.3], [-1.4, 5.47, 2.35], [6.72, 5.47, 2.42], [4.03, 9.02, 3.58], [1.34, 3.01, 3.64], [4.0, 3.03, 3.68], [-1.32, 3.02, 3.73], [1.33, 6.63, 4.82], [-1.32, 6.61, 4.83], [4.04, 6.61, 4.85], [6.78, 6.61, 4.88], [4.03, 4.23, 5.97], [4.04, 10.22, 5.96], [1.37, 4.23, 5.98], [-1.33, 4.2, 6.0], [6.74, 7.79, 7.23], [1.37, 1.76, 7.27], [4.05, 7.77, 7.22], [1.36, 7.78, 7.23], [-1.34, 5.4, 8.43], [1.34, 5.38, 8.43], [6.75, 5.41, 8.49], [4.09, 5.37, 8.43], [6.73, 8.94, 9.57], [1.34, 2.99, 9.57], [4.04, 8.98, 9.52], [1.39, 8.98, 9.52], [1.43, 6.54, 10.88], [-1.42, 6.65, 10.83], [4.1, 6.56, 10.85], [7.09, 7.44, 12.34], [-1.61, 4.34, 11.85], [1.42, 4.23, 11.99], [1.34, 10.21, 11.93], [6.89, 5.06, 11.88], [1.55, 7.96, 13.07], [6.64, 10.28, 11.92], [1.26, 2.07, 13.16], [4.17, 10.27, 14.27], [-1.05, 4.16, 14.2], [3.78, 4.24, 14.28], [1.42, 6.32, 15.19], [4.04, 6.58, 15.22], [6.77, 6.6, 15.31], [-1.27, 6.55, 15.46], [1.39, 2.96, 16.5], [4.02, 9.0, 16.58], [1.38, 8.97, 16.6], [6.71, 8.98, 16.62], [4.04, 5.38, 17.73], [6.7, 5.41, 17.7], [1.37, 5.4, 17.8], [-1.37, 5.41, 17.81], [1.35, 7.8, 18.89], [1.33, 1.8, 18.89], [4.01, 7.79, 18.9], [6.71, 7.83, 18.92], [-1.37, 4.26, 20.14], [4.01, 10.27, 20.16], [1.35, 4.25, 20.17], [4.03, 4.23, 20.18], [6.71, 6.67, 21.3], [4.03, 6.65, 21.31], [-1.35, 6.71, 21.35], [1.32, 6.68, 21.39], [-1.38, 3.09, 22.42], [4.05, 9.07, 22.43], [1.3, 3.08, 22.52], [4.04, 3.04, 22.52], [12.06, 11.66, 2.28], [9.44, 11.47, 2.3], [6.68, 11.5, 2.35], [14.79, 11.5, 2.41], [12.1, 15.04, 3.6], [9.42, 9.04, 3.63], [12.08, 9.06, 3.68], [6.75, 9.04, 3.72], [9.4, 12.66, 4.83], [6.76, 12.63, 4.83], [12.11, 12.64, 4.86], [14.86, 12.64, 4.88], [12.12, 10.26, 5.96], [12.13, 16.25, 6.0], [9.45, 10.25, 5.99], [6.75, 10.23, 5.99], [14.84, 13.81, 7.25], [9.47, 7.81, 7.22], [12.12, 13.82, 7.25], [9.43, 13.8, 7.25], [6.76, 11.37, 8.44], [9.42, 11.38, 8.43], [14.82, 11.4, 8.41], [12.15, 11.4, 8.42], [14.82, 15.02, 9.57], [9.45, 8.99, 9.56], [12.12, 15.01, 9.59], [9.44, 14.99, 9.55], [9.46, 12.56, 10.89], [6.7, 12.57, 10.95], [12.08, 12.57, 10.88], [14.86, 12.58, 10.87], [4.12, 10.34, 11.95], [9.5, 10.2, 11.99], [9.41, 16.22, 11.9], [12.0, 14.02, 13.05], [9.58, 14.0, 13.06], [14.93, 14.0, 13.05], [9.32, 8.01, 13.12], [12.14, 16.25, 14.17], [6.92, 10.14, 14.22], [11.82, 10.26, 14.29], [9.48, 12.34, 15.17], [12.09, 12.61, 15.19], [14.86, 12.59, 15.26], [6.74, 12.53, 15.3], [9.45, 9.01, 16.47], [12.12, 15.04, 16.55], [9.43, 14.99, 16.61], [14.79, 15.02, 16.63], [12.12, 11.41, 17.72], [14.78, 11.42, 17.71], [9.42, 11.44, 17.76], [6.7, 11.43, 17.8], [9.44, 13.81, 18.89], [9.42, 7.84, 18.92], [12.09, 13.82, 18.89], [14.79, 13.84, 18.89], [6.72, 10.29, 20.13], [12.09, 16.29, 20.15], [9.43, 10.27, 20.16], [12.1, 10.26, 20.17], [14.78, 12.69, 21.3], [12.12, 12.67, 21.32], [6.74, 12.73, 21.35], [9.39, 12.71, 21.38], [6.7, 9.12, 22.43], [12.13, 15.09, 22.43], [9.39, 9.1, 22.52], [12.12, 9.07, 22.52], [3.96, 7.93, 13.06]]}, "notes_on_the_results": {"doubts": ["For the Si interstitial, in the perfect crystal: its lowest form has an atom on another element's site, and might come apart."]}, "run_times": ["search for forms and paths on the learned potential PET-MAD (253 atoms): 13,821 s on 16 vCPUs (AMD EPYC).", "r²SCAN relaxations of forms, paths and saddles in the DFT code, 14 runs (253 atoms): 180 to 2,193 s each on 16 vCPUs (AMD EPYC, Intel Xeon).", "search for forms and paths on the learned potential PET-MAD, 10 runs (97 to 253 atoms): 3 to 2,822 s each on 8 vCPUs (AMD EPYC).", "r²SCAN single point, with a search for lower electronic states, in the DFT code, 14 runs (252 to 253 atoms): 50 to 61 s each on one H200.", "PBEsol stresses of the perfect crystal, for its lattice, in the DFT code (3 atoms): 6 s on 16 vCPUs (AMD EPYC).", "PBEsol single point, with a search for lower electronic states, in the DFT code, 4 runs (253 atoms): 27 to 32 s each on one H200.", "RPBE stresses of the perfect crystal, for its lattice, in the DFT code (3 atoms): 6 s on 16 vCPUs (AMD EPYC).", "RPBE single point, with a search for lower electronic states, in the DFT code, 4 runs (253 atoms): 27 to 29 s each on one H200.", "PBEsol single point, with a search for lower electronic states, in the DFT code (252 atoms): 736 s on 16 vCPUs (AMD EPYC).", "RPBE single point, with a search for lower electronic states, in the DFT code (252 atoms): 974 s on 16 vCPUs (AMD EPYC).", "r²SCAN relaxations of forms, paths and saddles in the DFT code, 6 runs (97 atoms): 63 to 747 s each on 8 vCPUs (AMD EPYC, Intel Xeon).", "r²SCAN single point, with a search for lower electronic states, in the DFT code, 6 runs (96 to 97 atoms): 359 to 540 s each on 8 vCPUs (AMD EPYC).", "PBEsol single point, with a search for lower electronic states, in the DFT code, 4 runs (96 to 97 atoms): 170 to 212 s each on 8 vCPUs (AMD EPYC, Intel Xeon).", "RPBE single point, with a search for lower electronic states, in the DFT code, 4 runs (96 to 97 atoms): 197 to 238 s each on 8 vCPUs (AMD EPYC, Intel Xeon)."]}